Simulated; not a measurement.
{"material": "C2/c Li₃TaO₄(001) on I4/mmm Sr₄P₂O(110)", "family": "junctions of semiconductors and insulators", "design": {"substrate": "Sr4P2O", "film": "Li3TaO4", "fit": 1}, "method": "One abrupt interface between two stoichiometric slabs in vacuum, at 0 K, with the film strained to the substrate. Indices are on the axes of each space group's standard setting. Each crystal was relaxed beforehand in r²SCAN+rVV10 in VASP. The learned potential PET-MAD ranked its faces and endings, and with D3 chose the arrangement, and but for magnetic metals and some other magnets set the film's thinning and inner displacements and each slab's far face, which DFT holds as they are. r²SCAN+rVV10 in our DFT code (PAW, 480 eV, dipole correction) relaxed up to 6 Å on each side of the interface, and the same atoms of each slab alone, for up to three pairs of endings. The values are those of the pair with the highest work of separation less the cost of its two cuts, which is the potential's less what the bare slabs gain in DFT. Band edges are those of the unstrained bulk crystals in HSE06, plus any spin–orbit shift from r²SCAN in VASP, lined up by the atoms' potentials in each slab's middle, and followed to the interface along any field there.", "check_against_measurements": {"summary": "The valence offsets were compared with published measurements on 103 pairs, whatever face was measured, and the conduction offsets on 40, many of them derived from measured gaps. They were 0.91 and 0.93 eV off (root mean square). Half of the valence offsets were within 0.38 eV, but 19 missed by over 1 eV, and the worst by 3.9 eV. Sorted afterwards, those with a face that is said to be made neutral by a partly filled plane, or with a warning of a field, did no better than predicting no change, and those with a gap of over 6 eV were about 1.2 eV off. The work and the dipole are unchecked. About a fifth of the library was added after this comparison: most of its magnets, ordered alloys and semimetals, every crystal of over 24 atoms, and those with Pr, Nd or a noble gas.", "properties": {"valence offset": {"bar": "missed, with a mean error in a change of 0.92 eV, against a bar of 0.35 and 1.76 for predicting no change", "least_change_taken_as_resolved": "0.95 eV"}, "conduction offset": {"bar": "missed, with a mean error in a change of 0.70 eV, against a bar of 0.35 and 1.42 for predicting no change", "least_change_taken_as_resolved": "0.95 eV"}}}, "known_limit": "Our DFT code often warns that a k-mesh, which is shifted off Γ, lacks the crystal's symmetry. For 107 bulk crystals with that warning, the HSE06 gaps were within 0.1 eV of VASP's. Its effect on the slabs is untested.", "warnings": ["Only those faces of Li₃TaO₄ that have small cells were tried, so it may have one of lower energy.", "Nothing tests how far the two crystals would react in time, or whether this interface could be grown. Other faces, endings or oxygen contents can give very different values."], "caution": "Some of these results are doubtful; see the notes after them.", "substrate": {"formula": "Sr4P2O", "space_group": "I4/mmm", "lattice_lengths_A": [4.796, 4.796, 15.947], "face": "(110)", "cells_in_the_ending": 1, "outer_planes_before_relaxing": "Sr, Sr₂P₂O at 1.7 Å (the cut goes through a plane of Sr₂, and leaves it partly filled, with Sr)", "on_the_relaxed_bare_face": "each element's outermost atom lies at a depth of 0.0 Å for Sr, 1.3 Å for O and 1.6 Å for P", "hse06_gap_eV": 1.91, "r2scan_rvv10_gap_without_spin_orbit_coupling_eV": 1.52, "spin_orbit_coupling_included": true, "bare_ionisation_energy_eV": 2.52, "bare_electron_affinity_eV": 0.61}, "film": {"formula": "Li3TaO4", "space_group": "C2/c", "lattice_lengths_A": [8.431, 8.459, 9.246], "face": "(001)", "cells_in_the_ending": 1, "outer_planes_before_relaxing": "Li₃TaO₄, Li₃TaO₄ at 2.2 Å", "on_the_relaxed_bare_face": "each element's outermost atom lies at a depth of 0.0 Å for O, 0.1 Å for Li and 0.6 Å for Ta", "note": "The lattice lengths are the unstrained crystal's, and the bare levels the strained film's.", "hse06_gap_eV": 6.16, "r2scan_rvv10_gap_without_spin_orbit_coupling_eV": 5.12, "spin_orbit_coupling_included": true, "bare_ionisation_energy_eV": 7.76, "bare_electron_affinity_eV": 1.6}, "fit": "3 cells of Li₃TaO₄(001) on 2 of Sr₄P₂O(110), with [010] along [1-1-1], in 108.2 Å² and 338 atoms; the film is strained by +4.9% and −3.6% in the plane and −0.4% along its normal", "values": {"valence_offset_eV": -3.72, "conduction_offset_eV": 0.53, "work_of_separation_J_per_m2": 1.0, "shortest_distance_across_A": 2.08, "interface_dipole_eV": 1.53, "alignment": "straddling (type I), with the lower conduction edge in Sr₄P₂O and the higher valence edge in Sr₄P₂O"}, "standard_errors": {"valence_offset_eV": 0.23, "conduction_offset_eV": 0.23, "interface_dipole_eV": 0.14, "shortest_distance_across_A": 0.17}, "definitions": {"valence_offset_eV": "The film's valence edge less the substrate's.", "conduction_offset_eV": "The film's conduction edge less the substrate's.", "work_of_separation_J_per_m2": "The energy to part the interface into two relaxed slabs, with the film still strained.", "shortest_distance_across_A": "The shortest distance between an atom of the substrate and one of the film.", "interface_dipole_eV": "How far joining raises the film's levels against the substrate's, from where a common vacuum level puts them.", "standard_errors": "Rough allowances for tied endings, a field in a slab, charge in r²SCAN's bands or a semimetal's gap on the k-mesh. They aren't statistical, and leave out the method's own error."}, "search": ["the learned potential PET-MAD, with D3's dispersion, relaxed 32 placings of 2 pairs of endings, and has a work of separation of 1.08 J/m² for this one", "Sr₄P₂O ends, before relaxing and in one cell of its face, in Sr, Sr₂P₂O at 1.7 Å (the cut goes through a plane of Sr₂, and leaves it partly filled, with Sr)", "Li₃TaO₄ ends, before relaxing and in one cell of its face, in Li₃TaO₄, Li₃TaO₄ at 2.2 Å"], "other_endings": ["in the same DFT with Li₃TaO₄ ending in Li₃TaO₄, Li₃TaO₄ at 2.1 Å, which ranks 0.05 J/m² behind: valence offset −4.19 eV, conduction offset +0.07 eV, dipole +1.25 eV and work of separation 1.01 J/m², with a bare ionisation energy of 7.95 eV for Li₃TaO₄ and Li–P nearest across (its joined cell's furthest atom, of Li, moved 2.54 Å; less sure, for a rearranged joined cell and the start of a reaction or of mixing)", "another pair of endings ties with the first, in this ranking or in the potential's alone, so its values could have come first"], "bonding": "shortest distance across 2.08 Å (Li–O, the film's atom first); contacts within 1.17 times their covalent radii and 0.7 Å of both atoms' shortest: Li–O 0.9 per nm² at 2.08 Å, Li–P 2.8 per nm² at 2.42–2.74 Å, O–Sr 10.2 per nm² at 2.43–2.72 Å, Ta–P 1.8 per nm² at 2.68–3.23 Å, Li–Sr 7.4 per nm² at 2.91–3.58 Å", "structure": {"cell_A": [[3.391, 7.974, 0.0], [-10.174, 7.974, 0.0], [0.0, 0.0, 57.6]], "symbols": "Sr Sr Sr P P O Sr Sr Sr Sr P P O Sr Sr Sr Sr P P O Sr Sr Sr Sr P P O Sr Sr Sr Sr P P O Sr Sr Sr Sr P P O Sr Sr Sr Sr P P O Sr Sr Sr Sr P P O Sr Sr Sr Sr P P O Sr Sr Sr Sr P P O Sr Sr Sr Sr P P O Sr Sr Sr Sr P P O Sr Sr Sr Sr P P O Sr Sr Sr Sr P P O Sr Li O O Li Ta O Li O O Li O Ta Li O O Li Li O O Li Ta O Li O O Li O Ta Li O O Li Li O O Li Ta O Li O O Li O Ta Li O O Li Li O O Li Ta O Li O O Li O Ta Li O O Li Li O O Li Ta O Li O O Li O Ta Li O O Li Li O O Li Ta O Li O O Li O Ta Li O O Li Li O O Li Ta O Li O O Li O Ta Li O O Li Li O O Li Ta O Li O O Li O Ta Li O O Li Li O O Li Ta O Li O O Li O Ta Li O O Li Li O O Li Ta O Li O O Li O Ta Li O O Li Li O O Li Ta O Li O O Li O Ta Li O O Li Li O O Li Ta O Li O O Li O Ta Li O O Li Li O O Li Ta O Li O O Li O Ta Li O O Li Li O O Li Ta O Li O O Li O Ta Li O O Li Li O O Li Ta O Li O O Li O Ta Li O O Li", "substrate_atoms": 98, "positions_from_the_learned_potential_A": [[-5.52, 7.96, 6.97], [0.07, 2.72, 8.59], [-6.7, 13.22, 8.6], [0.17, 5.71, 8.58], [-6.61, 10.22, 8.57], [3.23, 7.96, 8.26], [-8.31, 7.97, 9.75], [-4.92, 7.97, 10.22], [-6.83, 10.73, 11.77], [-0.04, 5.22, 11.77], [-6.71, 13.77, 11.77], [0.07, 2.17, 11.77], [-6.8, 7.97, 11.71], [-5.09, 7.97, 13.41], [-8.48, 7.97, 13.41], [-0.0, 2.79, 15.11], [-6.78, 13.16, 15.11], [-0.0, 5.82, 15.11], [-6.78, 10.13, 15.11], [0.0, 0.0, 15.11], [-8.48, 7.97, 16.8], [-5.09, 7.97, 16.8], [-6.78, 10.76, 18.5], [-0.0, 5.18, 18.5], [-6.78, 13.79, 18.5], [0.0, 2.15, 18.5], [-6.78, 7.97, 18.5], [-5.09, 7.97, 20.19], [-8.48, 7.97, 20.19], [-0.0, 2.79, 21.89], [-6.78, 13.16, 21.89], [-0.0, 5.82, 21.89], [-6.78, 10.13, 21.89], [0.0, 0.0, 21.89], [-8.48, 7.97, 23.58], [-5.09, 7.97, 23.58], [-6.72, 10.73, 25.23], [0.01, 5.21, 25.2], [-6.74, 13.76, 25.14], [0.09, 2.18, 25.12], [-6.75, 7.84, 25.33], [-4.92, 7.83, 26.98], [-8.28, 8.08, 27.28], [0.06, 2.69, 28.34], [-6.83, 13.33, 28.3], [0.17, 5.71, 28.34], [-6.41, 10.32, 28.33], [-0.11, 0.24, 28.53], [-5.2, 8.04, 30.38], [1.26, 7.96, 6.97], [-3.32, 10.7, 8.59], [-3.31, 5.25, 8.6], [-6.61, 5.71, 8.58], [0.17, 10.22, 8.57], [-3.55, 7.96, 8.26], [-1.53, 7.97, 9.75], [1.86, 7.97, 10.22], [-3.44, 2.75, 11.77], [-3.43, 13.19, 11.77], [-3.32, 5.8, 11.77], [-3.32, 10.15, 11.77], [-0.02, 7.97, 11.71], [1.7, 7.97, 13.41], [-1.7, 7.97, 13.41], [-3.39, 10.76, 15.11], [-3.39, 5.18, 15.11], [-6.78, 5.82, 15.11], [0.0, 10.13, 15.11], [-3.39, 7.97, 15.11], [-1.7, 7.97, 16.8], [1.7, 7.97, 16.8], [-3.39, 2.79, 18.5], [-3.39, 13.16, 18.5], [-3.39, 5.82, 18.5], [-3.39, 10.13, 18.5], [-0.0, 7.97, 18.5], [1.7, 7.97, 20.19], [-1.7, 7.97, 20.19], [-3.39, 10.76, 21.89], [-3.39, 5.18, 21.89], [-6.78, 5.82, 21.89], [0.0, 10.13, 21.89], [-3.39, 7.97, 21.89], [-1.7, 7.97, 23.58], [1.7, 7.97, 23.58], [-3.47, 2.8, 25.2], [-3.53, 13.24, 25.18], [-3.38, 5.8, 25.17], [-3.37, 10.16, 25.19], [-0.03, 7.91, 25.23], [1.79, 8.03, 26.78], [-1.53, 7.95, 27.17], [-3.13, 10.9, 28.3], [-2.9, 5.11, 28.42], [-7.18, 5.81, 28.85], [0.06, 10.23, 28.25], [-3.32, 7.49, 28.77], [1.5, 8.04, 30.24], [-0.74, 8.28, 50.28], [-1.84, 6.69, 50.63], [-4.93, 8.27, 50.6], [-4.4, 3.57, 50.11], [-3.55, 7.16, 50.0], [-4.4, 5.5, 50.01], [-4.13, 10.07, 50.54], [-2.46, 9.26, 49.97], [-3.34, 7.48, 48.12], [-1.34, 6.76, 47.89], [-1.65, 11.26, 48.08], [-2.33, 9.5, 48.08], [-4.53, 5.21, 47.99], [-0.67, 8.62, 47.9], [-4.33, 10.06, 47.89], [-5.32, 8.07, 47.78], [-3.34, 7.44, 46.02], [-2.63, 9.36, 46.04], [-4.1, 5.38, 46.03], [-0.52, 8.49, 45.93], [-4.54, 10.23, 45.92], [-1.46, 6.62, 45.86], [-1.66, 11.46, 45.85], [-5.25, 8.19, 45.85], [-4.54, 9.89, 43.96], [-2.46, 9.29, 43.97], [-0.41, 8.81, 43.96], [-5.24, 7.85, 43.9], [-1.42, 6.94, 43.89], [-3.43, 7.36, 43.81], [-1.53, 11.38, 43.8], [-4.19, 5.34, 43.77], [-4.45, 10.02, 41.95], [-5.44, 8.07, 41.94], [-1.26, 6.75, 41.87], [-3.08, 7.53, 41.85], [-1.82, 11.28, 41.81], [-2.42, 9.48, 41.8], [-0.58, 8.67, 41.76], [-4.29, 5.26, 41.74], [-1.54, 11.5, 39.88], [-5.25, 8.09, 39.86], [-3.41, 7.27, 39.83], [-4.01, 5.48, 39.81], [-2.74, 9.23, 39.78], [-4.57, 10.01, 39.75], [-0.4, 8.69, 39.69], [-1.38, 6.73, 39.68], [-1.64, 11.42, 37.85], [-4.31, 5.38, 37.83], [-2.4, 9.4, 37.81], [-4.41, 9.81, 37.74], [-0.6, 8.91, 37.72], [-5.42, 7.95, 37.66], [-3.37, 7.46, 37.66], [-1.29, 6.87, 37.66], [-0.58, 8.55, 35.78], [-4.16, 5.32, 35.81], [-4.37, 10.16, 35.8], [-1.25, 6.54, 35.73], [-5.44, 8.24, 35.7], [-1.72, 11.38, 35.63], [-3.19, 7.42, 35.6], [-2.56, 9.32, 35.73], [-0.51, 9.14, 34.09], [-1.46, 6.74, 33.76], [-5.18, 8.12, 33.73], [-1.29, 11.62, 33.73], [-3.48, 7.31, 33.63], [-4.05, 5.52, 33.62], [-4.57, 9.97, 33.88], [-2.51, 9.33, 33.57], [-3.23, 7.63, 31.73], [-2.01, 7.06, 30.35], [-1.46, 11.3, 31.76], [-2.25, 9.59, 31.7], [-4.44, 5.2, 31.76], [-0.8, 8.55, 31.18], [-3.74, 10.21, 30.69], [-5.18, 11.4, 30.32], [-6.39, 5.62, 50.28], [-4.11, 12.01, 50.63], [-7.19, 13.59, 50.6], [-6.66, 8.89, 50.11], [-5.81, 12.48, 50.0], [-6.66, 10.82, 50.01], [-6.4, 15.38, 50.54], [-8.12, 6.6, 49.97], [-5.6, 12.8, 48.12], [-3.6, 12.08, 47.89], [-7.3, 8.6, 48.08], [-7.98, 6.84, 48.08], [-6.79, 10.53, 47.99], [-6.33, 5.96, 47.9], [-6.59, 15.37, 47.89], [-7.58, 13.38, 47.78], [-5.6, 12.76, 46.02], [-8.28, 6.7, 46.04], [-6.36, 10.7, 46.03], [-6.17, 5.83, 45.93], [-6.8, 15.55, 45.92], [-3.72, 11.93, 45.86], [-7.31, 8.81, 45.85], [-7.51, 13.51, 45.85], [-6.8, 15.21, 43.96], [-8.11, 6.63, 43.97], [-6.06, 6.15, 43.96], [-7.5, 13.17, 43.9], [-3.68, 12.26, 43.89], [-5.69, 12.68, 43.81], [-7.18, 8.72, 43.8], [-6.45, 10.65, 43.77], [-6.71, 15.34, 41.95], [-7.7, 13.38, 41.94], [-3.52, 12.07, 41.87], [-5.34, 12.85, 41.85], [-7.47, 8.62, 41.81], [-8.07, 6.83, 41.8], [-6.23, 6.01, 41.76], [-6.55, 10.58, 41.74], [-7.2, 8.84, 39.88], [-7.51, 13.41, 39.86], [-5.67, 12.59, 39.83], [-6.27, 10.8, 39.81], [-5.0, 14.54, 39.78], [-6.83, 15.32, 39.75], [-6.05, 6.04, 39.69], [-3.64, 12.05, 39.68], [-7.29, 8.76, 37.85], [-6.57, 10.7, 37.83], [-8.05, 6.74, 37.81], [-6.67, 15.12, 37.74], [-6.25, 6.25, 37.72], [-7.68, 13.26, 37.66], [-5.63, 12.78, 37.66], [-3.55, 12.18, 37.66], [-6.25, 5.91, 35.74], [-6.45, 10.58, 35.78], [-6.66, 15.46, 35.72], [-3.52, 11.87, 35.72], [-7.56, 13.58, 35.7], [-7.43, 8.69, 35.53], [-5.47, 12.72, 35.56], [-8.16, 6.67, 35.54], [-6.21, 6.22, 33.69], [-3.75, 11.94, 33.72], [-7.48, 13.29, 33.65], [-7.01, 8.88, 33.48], [-5.73, 12.52, 33.58], [-6.39, 10.76, 33.63], [-6.76, 15.27, 33.54], [-8.27, 6.52, 33.39], [-5.49, 12.66, 31.63], [-3.3, 12.19, 31.78], [-7.55, 8.52, 31.38], [-8.05, 6.69, 31.41], [-7.64, 10.15, 30.42], [-6.22, 6.06, 31.74], [-6.56, 15.14, 31.32], [-7.57, 13.6, 31.76], [-8.65, 10.93, 50.28], [0.42, 1.37, 50.63], [-2.67, 2.95, 50.6], [1.25, 6.23, 50.11], [-1.29, 1.84, 50.0], [1.25, 8.16, 50.01], [-1.87, 4.75, 50.54], [-0.2, 3.94, 49.97], [-1.08, 2.17, 48.12], [-9.25, 9.42, 47.89], [0.61, 5.94, 48.08], [-0.07, 4.19, 48.08], [1.13, 7.87, 47.99], [-8.59, 11.27, 47.9], [-2.07, 4.74, 47.89], [-3.06, 2.75, 47.78], [-1.08, 2.13, 46.02], [-0.37, 4.04, 46.04], [1.55, 8.04, 46.03], [-8.43, 11.15, 45.93], [-2.28, 4.91, 45.92], [-9.37, 9.28, 45.86], [0.6, 6.15, 45.85], [-2.99, 2.88, 45.85], [-2.28, 4.58, 43.96], [-0.2, 3.98, 43.97], [-8.33, 11.47, 43.96], [-2.98, 2.54, 43.9], [-9.33, 9.6, 43.89], [-1.17, 2.04, 43.81], [0.73, 6.06, 43.8], [1.46, 7.99, 43.77], [-2.19, 4.71, 41.95], [-3.17, 2.75, 41.94], [-9.17, 9.41, 41.87], [-0.82, 2.21, 41.85], [0.44, 5.96, 41.81], [-0.16, 4.17, 41.8], [-8.5, 11.32, 41.76], [1.36, 7.92, 41.74], [0.72, 6.18, 39.88], [-2.99, 2.77, 39.86], [-1.15, 1.96, 39.83], [1.64, 8.14, 39.81], [-0.48, 3.91, 39.78], [-2.31, 4.69, 39.75], [-8.31, 11.35, 39.69], [-9.3, 9.39, 39.68], [0.62, 6.11, 37.85], [1.35, 8.04, 37.83], [-0.14, 4.08, 37.81], [-2.15, 4.49, 37.74], [-8.51, 11.56, 37.72], [-3.16, 2.63, 37.66], [-1.11, 2.15, 37.66], [-9.2, 9.53, 37.66], [-8.52, 11.21, 35.75], [1.48, 7.93, 35.75], [-2.1, 4.84, 35.78], [-9.24, 9.19, 35.69], [-2.99, 3.02, 35.77], [0.55, 6.01, 35.61], [-0.95, 2.1, 35.55], [-0.27, 3.97, 35.72], [-8.36, 11.26, 33.8], [-9.47, 9.4, 33.66], [-2.95, 2.84, 33.82], [0.85, 5.73, 33.75], [-1.31, 1.96, 33.51], [1.36, 8.21, 33.54], [-2.25, 4.69, 33.78], [-0.34, 3.99, 33.31], [-1.26, 2.18, 31.59], [-9.46, 9.18, 31.61], [0.69, 5.92, 31.71], [-0.29, 4.34, 31.41], [-0.19, 7.35, 32.51], [1.0, 3.16, 30.7], [-2.07, 4.79, 30.89], [-3.0, 2.99, 30.94]], "relaxed_positions_A": [[-5.52, 7.96, 6.97], [0.07, 2.72, 8.59], [-6.7, 13.22, 8.6], [0.17, 5.71, 8.58], [-6.61, 10.22, 8.57], [3.23, 7.96, 8.26], [-8.31, 7.97, 9.75], [-4.92, 7.97, 10.22], [-6.83, 10.73, 11.77], [-0.04, 5.22, 11.77], [-6.71, 13.77, 11.77], [0.07, 2.17, 11.77], [-6.8, 7.97, 11.71], [-5.09, 7.97, 13.41], [-8.48, 7.97, 13.41], [0.0, 2.79, 15.11], [-6.78, 13.16, 15.11], [0.0, 5.82, 15.11], [-6.78, 10.13, 15.11], [0.0, 0.0, 15.11], [-8.48, 7.97, 16.8], [-5.09, 7.97, 16.8], [-6.78, 10.76, 18.5], [0.0, 5.18, 18.5], [-6.78, 13.79, 18.5], [0.0, 2.15, 18.5], [-6.78, 7.97, 18.5], [-5.09, 7.97, 20.19], [-8.48, 7.97, 20.19], [0.0, 2.79, 21.89], [-6.78, 13.16, 21.89], [0.0, 5.82, 21.89], [-6.78, 10.13, 21.89], [0.0, 0.0, 21.89], [-8.48, 7.97, 23.58], [-5.09, 7.97, 23.58], [-6.74, 10.74, 25.21], [-0.0, 5.21, 25.17], [-6.75, 13.78, 25.18], [0.09, 2.16, 25.16], [-6.75, 7.82, 25.34], [-4.92, 7.86, 26.96], [-8.31, 8.06, 27.25], [0.06, 2.69, 28.32], [-6.87, 13.3, 28.26], [0.14, 5.71, 28.46], [-6.4, 10.29, 28.34], [-0.12, 0.25, 28.56], [-5.19, 8.07, 30.37], [1.26, 7.96, 6.97], [-3.32, 10.7, 8.59], [-3.31, 5.25, 8.6], [-6.61, 5.71, 8.58], [0.17, 10.22, 8.57], [-3.55, 7.96, 8.26], [-1.53, 7.97, 9.75], [1.86, 7.97, 10.22], [-3.44, 2.75, 11.77], [-3.43, 13.19, 11.77], [-3.32, 5.8, 11.77], [-3.32, 10.15, 11.77], [-0.02, 7.97, 11.71], [1.7, 7.97, 13.41], [-1.7, 7.97, 13.41], [-3.39, 10.76, 15.11], [-3.39, 5.18, 15.11], [-6.78, 5.82, 15.11], [0.0, 10.13, 15.11], [-3.39, 7.97, 15.11], [-1.7, 7.97, 16.8], [1.7, 7.97, 16.8], [-3.39, 2.79, 18.5], [-3.39, 13.16, 18.5], [-3.39, 5.82, 18.5], [-3.39, 10.13, 18.5], [0.0, 7.97, 18.5], [1.7, 7.97, 20.19], [-1.7, 7.97, 20.19], [-3.39, 10.76, 21.89], [-3.39, 5.18, 21.89], [-6.78, 5.82, 21.89], [0.0, 10.13, 21.89], [-3.39, 7.97, 21.89], [-1.7, 7.97, 23.58], [1.7, 7.97, 23.58], [-3.47, 2.8, 25.18], [-3.51, 13.23, 25.08], [-3.39, 5.81, 25.21], [-3.36, 10.13, 25.23], [-0.03, 7.88, 25.25], [1.78, 8.05, 26.8], [-1.54, 7.95, 27.17], [-3.13, 10.91, 28.28], [-2.9, 5.11, 28.39], [-7.26, 5.84, 28.95], [0.05, 10.22, 28.3], [-3.34, 7.48, 28.79], [1.49, 8.04, 30.25], [-0.74, 8.28, 50.31], [-1.84, 6.69, 50.66], [-4.93, 8.27, 50.63], [-4.4, 3.58, 50.14], [-3.54, 7.16, 50.02], [-4.4, 5.5, 50.03], [-4.13, 10.07, 50.56], [-2.46, 9.26, 49.99], [-3.34, 7.49, 48.15], [-1.34, 6.76, 47.92], [-1.65, 11.26, 48.11], [-2.33, 9.51, 48.11], [-4.53, 5.22, 48.02], [-0.67, 8.62, 47.93], [-4.33, 10.06, 47.92], [-5.32, 8.07, 47.81], [-3.34, 7.45, 46.05], [-2.63, 9.36, 46.06], [-4.1, 5.39, 46.05], [-0.52, 8.49, 45.95], [-4.54, 10.23, 45.95], [-1.46, 6.62, 45.88], [-1.66, 11.47, 45.88], [-5.25, 8.2, 45.88], [-4.54, 9.9, 43.99], [-2.46, 9.3, 43.99], [-0.41, 8.82, 43.99], [-5.24, 7.86, 43.93], [-1.42, 6.95, 43.92], [-3.43, 7.36, 43.84], [-1.53, 11.38, 43.82], [-4.19, 5.34, 43.8], [-4.45, 10.03, 41.98], [-5.43, 8.07, 41.96], [-1.26, 6.75, 41.9], [-3.08, 7.53, 41.87], [-1.82, 11.28, 41.84], [-2.42, 9.49, 41.83], [-0.58, 8.67, 41.79], [-4.29, 5.26, 41.77], [-1.54, 11.5, 39.91], [-5.25, 8.09, 39.89], [-3.41, 7.28, 39.85], [-4.01, 5.49, 39.84], [-2.74, 9.23, 39.81], [-4.57, 10.01, 39.78], [-0.4, 8.7, 39.72], [-1.38, 6.73, 39.7], [-1.64, 11.43, 37.88], [-4.31, 5.38, 37.86], [-2.4, 9.4, 37.84], [-4.41, 9.81, 37.76], [-0.59, 8.91, 37.74], [-5.42, 7.95, 37.69], [-3.37, 7.47, 37.69], [-1.29, 6.87, 37.69], [-0.58, 8.56, 35.82], [-4.16, 5.33, 35.8], [-4.36, 10.16, 35.83], [-1.26, 6.54, 35.74], [-5.44, 8.25, 35.72], [-1.72, 11.38, 35.66], [-3.18, 7.42, 35.63], [-2.55, 9.32, 35.72], [-0.49, 9.15, 34.1], [-1.46, 6.74, 33.78], [-5.18, 8.13, 33.77], [-1.28, 11.63, 33.75], [-3.49, 7.32, 33.64], [-4.04, 5.53, 33.65], [-4.58, 9.98, 33.88], [-2.51, 9.32, 33.59], [-3.24, 7.63, 31.75], [-2.02, 7.06, 30.34], [-1.45, 11.3, 31.8], [-2.24, 9.6, 31.72], [-4.42, 5.21, 31.77], [-0.8, 8.54, 31.21], [-3.73, 10.22, 30.72], [-5.17, 11.43, 30.3], [-6.39, 5.62, 50.31], [-4.1, 12.01, 50.66], [-7.19, 13.59, 50.63], [-6.66, 8.89, 50.14], [-5.81, 12.48, 50.02], [-6.66, 10.82, 50.03], [-6.39, 15.38, 50.56], [-8.11, 6.6, 49.99], [-5.6, 12.8, 48.15], [-3.6, 12.08, 47.92], [-7.3, 8.6, 48.11], [-7.98, 6.85, 48.11], [-6.79, 10.53, 48.02], [-6.32, 5.96, 47.93], [-6.59, 15.37, 47.92], [-7.58, 13.39, 47.81], [-5.6, 12.76, 46.05], [-8.28, 6.7, 46.06], [-6.36, 10.7, 46.05], [-6.17, 5.84, 45.95], [-6.8, 15.55, 45.95], [-3.72, 11.94, 45.88], [-7.31, 8.81, 45.88], [-7.51, 13.51, 45.88], [-6.8, 15.21, 43.99], [-8.11, 6.64, 43.99], [-6.06, 6.16, 43.99], [-7.5, 13.17, 43.93], [-3.68, 12.26, 43.92], [-5.69, 12.68, 43.84], [-7.18, 8.72, 43.82], [-6.45, 10.65, 43.8], [-6.71, 15.34, 41.98], [-7.7, 13.38, 41.96], [-3.52, 12.07, 41.9], [-5.34, 12.85, 41.87], [-7.47, 8.62, 41.84], [-8.07, 6.83, 41.83], [-6.23, 6.01, 41.79], [-6.55, 10.58, 41.77], [-7.2, 8.84, 39.91], [-7.51, 13.41, 39.89], [-5.67, 12.59, 39.85], [-6.27, 10.8, 39.84], [-5.0, 14.55, 39.81], [-6.83, 15.33, 39.78], [-6.05, 6.04, 39.72], [-3.64, 12.05, 39.7], [-7.29, 8.77, 37.88], [-6.57, 10.7, 37.86], [-8.05, 6.74, 37.84], [-6.67, 15.13, 37.76], [-6.25, 6.25, 37.74], [-7.68, 13.27, 37.69], [-5.63, 12.78, 37.69], [-3.55, 12.19, 37.69], [-6.23, 5.92, 35.78], [-6.45, 10.61, 35.76], [-6.66, 15.46, 35.76], [-3.53, 11.86, 35.73], [-7.55, 13.59, 35.71], [-7.43, 8.7, 35.57], [-5.45, 12.72, 35.6], [-8.15, 6.67, 35.52], [-6.23, 6.24, 33.7], [-3.74, 11.93, 33.75], [-7.48, 13.3, 33.68], [-7.01, 8.89, 33.46], [-5.73, 12.56, 33.59], [-6.37, 10.77, 33.67], [-6.74, 15.28, 33.5], [-8.27, 6.49, 33.44], [-5.49, 12.65, 31.65], [-3.29, 12.2, 31.78], [-7.55, 8.52, 31.4], [-8.03, 6.69, 31.37], [-7.65, 10.15, 30.41], [-6.22, 6.08, 31.79], [-6.55, 15.16, 31.39], [-7.56, 13.6, 31.76], [-8.65, 10.94, 50.31], [0.42, 1.38, 50.66], [-2.67, 2.96, 50.63], [1.26, 6.24, 50.14], [-1.28, 1.85, 50.02], [1.25, 8.16, 50.03], [-1.87, 4.75, 50.56], [-0.2, 3.95, 49.99], [-1.08, 2.17, 48.15], [-9.25, 9.42, 47.92], [0.62, 5.95, 48.11], [-0.06, 4.19, 48.11], [1.13, 7.87, 48.02], [-8.59, 11.28, 47.93], [-2.06, 4.74, 47.92], [-3.06, 2.76, 47.81], [-1.08, 2.13, 46.05], [-0.37, 4.05, 46.06], [1.55, 8.04, 46.05], [-8.43, 11.15, 45.95], [-2.28, 4.92, 45.95], [-9.37, 9.28, 45.88], [0.6, 6.15, 45.88], [-2.99, 2.88, 45.88], [-2.28, 4.58, 43.99], [-0.2, 3.98, 43.99], [-8.32, 11.47, 43.99], [-2.98, 2.54, 43.93], [-9.33, 9.61, 43.92], [-1.17, 2.05, 43.84], [0.74, 6.06, 43.82], [1.46, 8.0, 43.8], [-2.19, 4.71, 41.98], [-3.17, 2.75, 41.96], [-9.17, 9.41, 41.9], [-0.82, 2.22, 41.87], [0.44, 5.96, 41.84], [-0.16, 4.17, 41.83], [-8.49, 11.33, 41.79], [1.36, 7.92, 41.77], [0.72, 6.18, 39.91], [-2.99, 2.78, 39.89], [-1.15, 1.96, 39.85], [1.64, 8.14, 39.84], [-0.48, 3.91, 39.81], [-2.31, 4.7, 39.78], [-8.31, 11.36, 39.72], [-9.29, 9.39, 39.7], [0.62, 6.11, 37.88], [1.35, 8.04, 37.86], [-0.14, 4.09, 37.84], [-2.15, 4.5, 37.76], [-8.51, 11.57, 37.74], [-3.16, 2.63, 37.69], [-1.1, 2.15, 37.69], [-9.2, 9.53, 37.69], [-8.51, 11.23, 35.78], [1.49, 7.94, 35.72], [-2.09, 4.84, 35.81], [-9.24, 9.19, 35.7], [-2.96, 3.03, 35.78], [0.54, 6.01, 35.64], [-0.94, 2.12, 35.58], [-0.26, 3.97, 35.7], [-8.35, 11.28, 33.81], [-9.47, 9.4, 33.69], [-2.93, 2.85, 33.86], [0.84, 5.71, 33.75], [-1.3, 1.99, 33.5], [1.37, 8.23, 33.59], [-2.23, 4.7, 33.74], [-0.34, 3.99, 33.3], [-1.28, 2.17, 31.6], [-9.46, 9.18, 31.59], [0.7, 5.92, 31.76], [-0.28, 4.37, 31.37], [-0.18, 7.36, 32.52], [0.98, 3.14, 30.71], [-2.09, 4.8, 30.94], [-3.0, 3.0, 30.91]], "largest_force_eV_per_A": 0.056}, "notes_on_the_results": {"warnings": ["Sr₄P₂O's bare levels, and so the dipole, are those of its partly filled plane, and may be far from a real surface's. So may the line-up, where the crystals hardly bond.", "The joined cell has rearranged, moving an atom of Li in Li₃TaO₄ by 3.6 Å, and another search could end elsewhere.", "The crystals have begun to react or mix, and the values include that. These atoms have lost at least half of their shortest bonds to their own crystal, and are bonded to the other: 1 Li of Li₃TaO₄ (from O to P)."]}, "run_times": ["structure search with the learned potential PET-MAD and D3 (338 atoms): 1,101 s on 16 vCPUs (Intel Xeon).", "r²SCAN+rVV10 potentials and edges of a bulk crystal in our DFT code, 2 runs (7 to 32 atoms): 6 to 25 s each on 16 vCPUs (AMD EPYC).", "HSE06 band edges of a bulk crystal in our DFT code (7 atoms): 9 s on 16 vCPUs (AMD EPYC).", "HSE06 band edges of a bulk crystal in our DFT code (32 atoms): 13 s on 60 vCPUs (AMD EPYC).", "r²SCAN+rVV10 relaxation of a slab in our DFT code, 5 runs (98 to 338 atoms): 184 to 1,892 s each on 16 vCPUs (Intel Xeon).", "r²SCAN+rVV10 single point of a slab in our DFT code, 2 runs (338 atoms): 361 to 430 s each on 60 vCPUs (Intel Xeon).", "r²SCAN+rVV10 single point of a slab in our DFT code, 3 runs (98 to 240 atoms): 109 to 214 s each on 16 vCPUs (Intel Xeon)."]}